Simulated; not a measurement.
{"formula": "Nb9Te2S3", "space_group": "P2_1/m", "property": "plasma frequency and Fermi velocity", "method": {"name": "r²SCAN", "program": "The DFT code and BoltzTraP2 26.3.1", "known_error": "In our tests on 28 metals, its plasma frequencies missed the measured ones by 13% in the median and were mostly too high, most of all in the magnets Fe and FeSn, at 1.7 and 2.6 times the measured."}, "notes": ["BoltzTraP2 interpolated the bands from 2160 irreducible k-points. The sums over the Fermi surface are at 300 K, without spin–orbit coupling. The plasma frequency is Drude's, unscreened. All electrons are taken to have one mean free path λ, which isn't calculated. Correlations that make electrons heavier are left out."], "structure": {"cell": {"a": 12.38, "b": 3.442, "c": 13.651, "beta": 112.28}, "sites": [["Nb", "2e", 0.0197, 0.25, 0.0917], ["Nb", "2e", 0.0531, 0.25, 0.4382], ["Nb", "2e", 0.1764, 0.25, 0.9524], ["Nb", "2e", 0.2503, 0.25, 0.3105], ["Nb", "2e", 0.4077, 0.25, 0.9128], ["Nb", "2e", 0.4199, 0.25, 0.1504], ["Nb", "2e", 0.7833, 0.25, 0.8667], ["Nb", "2e", 0.8321, 0.25, 0.2188], ["Nb", "2e", 0.9548, 0.25, 0.7352], ["Te", "2e", 0.5588, 0.25, 0.6713], ["Te", "2e", 0.7489, 0.25, 0.5216], ["S", "2e", 0.1063, 0.25, 0.6364], ["S", "2e", 0.6358, 0.25, 0.2303], ["S", "2e", 0.6632, 0.25, 0.9903]], "relaxed_in": "r²SCAN", "starting_structure": "a guess, made by putting other elements into another crystal's structure, and relaxing or resizing it with learned potentials"}, "values": {"plasma_frequency_eV": 1.89, "rms_fermi_velocity_1e5_m_per_s": 2.36, "resistivity_times_mean_free_path_1e-16_ohm_m2": 34.6, "lowest_plasma_frequency_eV": 1.44, "highest_plasma_frequency_eV": 2.18, "resistivity_times_mean_free_path_along_best_axis_1e-16_ohm_m2": 26.7, "resistivity_times_mean_free_path_along_worst_axis_1e-16_ohm_m2": 55.1}, "ground_state": {"method": "r²SCAN", "program": "dft", "energy_above_hull_meV_per_atom": 2, "magnetic_order": "none"}, "notes_on_the_results": {"notes": ["The plasma frequency is 2.18 eV along b, 1.98 at 13° from a and 1.44 at 13° from the normal to the ab plane, with a root mean square of 1.89. On their own k-mesh, these sums have 0.47 states per eV and atom at the Fermi level.", "The resistivity times λ is 26.7 × 10⁻¹⁶ Ω m² along b, 32.2 at 13° from a and 55.1 at 13° from the normal to the ab plane, with a harmonic mean of 34.6."]}, "run_times": {"this_property": ["r²SCAN single point with band energies, 12 runs (28 atoms, 96 k-points): from 47 s (bands at 44 k-points) to 3.8 min (bands at 720 k-points) on 16 vCPUs, summing to 25 min.", "BoltzTraP2, band interpolation and Boltzmann transport, 5 runs (28 atoms, 14 bands): from 3 s (44 irreducible k-points) to 24 s (2,160 irreducible k-points) on 4 vCPUs, summing to 39 s.", "Together these used 6.6 vCPU-hours."]}}